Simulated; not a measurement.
{"formula": "ZrNi2Cu", "space_group": "Pmmn", "property": "orbital make-up of the electronic states", "method": {"name": "r²SCAN, with Löwdin's projections of the states", "program": "our DFT code", "known_error": "In our tests on 61 crystals, our DFT code and VASP agreed within 0.05 eV on a centre and 1 point on a share nine times in ten, but another choice of orbitals often changes a share by 10 to 60% of itself, and typically moves a centre by 0.1 eV, or by 0.3 for an early metal's d and 0.7 for a metal's p."}, "notes": ["Our DFT code projects the states on free atoms' orbitals, made orthogonal by Löwdin's method, and our own script averages over energy, so counts and shares are approximate.", "A shell's centre is the mean energy of the middle 80% of its filled states, over all its element's atoms, and its marks are the means around their 10% and 90% points. Its count includes its share of the bonds, so a formally empty shell has one too.", "Energies are from the Fermi level, and states are counted down to −12 eV, or −17 for Zr 4d. A shell may have gaps between its marks, so its centre is a mean and needn't be a level. Weight in a distant band can pull a mark far out, and the centre too.", "Densities of states are of both spins, and are converged to about 5%, except beside narrow peaks and in dips. Those at the Fermi level are averaged over about 0.1 eV, so beside a steep edge they take in its tail.", "The rest of the states lies in shells that aren't named, such as most elements' outer s, or in no orbital, as between the atoms. Most metals' empty p shells aren't projected on, so their neighbours' counts and shares take in part of that weight."], "structure": {"origin_choice": 2, "cell": {"a": 4.302, "b": 5.336, "c": 4.634}, "sites": [["Zr", "2a", 0.25, 0.25, 0.1601], ["Ni", "4e", 0.25, 0.0056, 0.664], ["Cu", "2b", 0.25, 0.75, 0.2161]], "relaxed_in": "r²SCAN", "starting_structure": "a guess, made by putting other elements into a known structure and scaling its cell"}, "values": {"filled_shells": {"Zr 4d": {"electrons_per_atom": 3.3, "centre_eV": -2.75, "lower_mark_eV": -4.9, "upper_mark_eV": -0.5}, "Ni 3d": {"electrons_per_atom": 8.9, "centre_eV": -1.92, "lower_mark_eV": -3.6, "upper_mark_eV": -0.9}, "Cu 3d": {"electrons_per_atom": 9.7, "centre_eV": -3.4, "lower_mark_eV": -4.3, "upper_mark_eV": -1.8}}, "states_at_the_fermi_level_per_eV_per_atom": 0.48, "mean_states_per_eV_per_atom_in_ranges_from_the_fermi_level": {"−1.5 to 0 eV": 1.35, "−0.3 to 0 eV": 0.52, "0 to 0.3 eV": 0.41, "0 to 1.5 eV": 0.52}, "shares_at_the_fermi_level_percent": {"Ni 3d": 38, "Zr 4d": 32, "Cu 3d": 7, "the rest": 23}, "states_at_the_fermi_level_per_eV_per_atom_of_its_element": {"Zr 4d": 0.61, "Ni 3d": 0.37, "Cu 3d": 0.13}}, "ground_state": {"method": "r²SCAN", "program": "our DFT code", "energy_above_hull_meV_per_atom": 43, "magnetic_order": "none"}, "notes_on_the_results": {"notes": ["Within 1.5 eV of the Fermi level the density of states, per eV and atom and averaged over about 0.1 eV, is highest (2.67) at −1.30 eV. It stays above half of that from −2.68 to −0.83 eV, which reaches beyond those 1.5 eV. Within 1.5 eV of the Fermi level it is lowest (0.31) at the upper end of that range."]}, "run_times": {"this_property": ["Our DFT code, r²SCAN single point with density of states (8 atoms, 448 k-points, 2,520-point k-mesh for the density of states): 24 s on 16 vCPUs (AMD EPYC)."]}}